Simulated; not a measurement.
{"series": "On bare wurtzite ZnO(10-10), one Zn atom takes 2 Cl and then one N₂H₄ after another", "what_changes": "their number", "about": "These values are gathered from the members' own records, and the series may have further members that aren't given here. A pair of members is compared in the methods that have both. The methods disagree on it if two put it in opposite orders, each by more than any stated margin, and it's otherwise too close to tell if one is within that margin. Signs are counted likewise. A percentage is null where the mean size is within the margin. Agreement between methods doesn't show that they're right.", "quantities": [{"quantity": "the energy to take up the last ligand, in eV", "methods_and_checks": ["A model of a step in thermal atomic layer etching. Materials and reagents are varied systematically, so this pair needn't be a known or workable etch. Each value is the energy of its equation's right side less the left, so a large positive one is a very unfavourable step. What isn't in square brackets is a gas. Each gas is the one written molecule, though some would condense or form dimers, as those of Al and Ga do strongly. Plane-wave PAW DFT, with no zero-point terms. Learned potentials proposed the structures, r²SCAN+rVV10 converged them, and any other method is a single point on those. RPBE has no dispersion term, so can put a state that dispersion binds, as it does a large adsorbed molecule, far too high. This sort of step hasn't been checked against measurements on surfaces. With two or more ligands on the atom, one search alone can miss a far lower form. "], "members": [{"member": "1", "note": "[Zn with 2 Cl, 2 H] + N₂H₄ → [Zn with 2 Cl and 1 N₂H₄, 2 H]. With 2 Cl, a ligand is mainly bonded to a neighbouring Zn atom. With 2 Cl and 1 N₂H₄, 1 of the surface's own O has changed site. That state's energy includes this, on which the methods can differ much. With 2 Cl and 1 N₂H₄, a ligand is mainly bonded to a neighbouring Zn atom. By a learned potential, the surface with 2 Cl and 1 N₂H₄ on its Zn atom and 2 H on its O atoms is metastable by about 0.6 eV.", "r²SCAN+rVV10": -1.84, "HSE06-D3(BJ)": -1.78, "rev-vdW-DF2": -1.7, "RPBE": -0.9, "ωB97M-V": -1.75}, {"member": "2", "note": "[Zn with 2 Cl and 1 N₂H₄, 2 H] + N₂H₄ → [Zn with 2 Cl and 2 N₂H₄, 2 H]. With 2 Cl and 1 N₂H₄, 1 of the surface's own O has changed site. That state's energy includes this, on which the methods can differ much. With 2 Cl and 1 N₂H₄, a ligand is mainly bonded to a neighbouring Zn atom. With 2 Cl and 2 N₂H₄, the Zn atom has moved 7.0 Å from its site, and is already partly removed. By a learned potential, the surface with 2 Cl and 1 N₂H₄ on its Zn atom and 2 H on its O atoms is metastable by about 0.6 eV. Its own record lists a doubt.", "r²SCAN+rVV10": -1.5, "HSE06-D3(BJ)": -1.4, "rev-vdW-DF2": -1.36, "RPBE": -0.8, "ωB97M-V": -1.44}], "agreement": {"margin": 0.03, "all methods but RPBE": {"on_each_member's_sign": {"agree": 2, "disagree": 0}, "on_each_pair's_order": {"agree": 1, "disagree": 0}}, "all methods": {"on_each_member's_sign": {"agree": 2, "disagree": 0}, "on_each_pair's_order": {"agree": 1, "disagree": 0}}, "HSE06-D3(BJ) against r²SCAN+rVV10": {"on_each_member's_sign": {"agree": 2, "disagree": 0}, "on_each_pair's_order": {"agree": 1, "disagree": 0}, "mean_difference": 0.08, "mean_absolute_difference_as_percent_of_the_mean_size": 4.8, "mean_absolute_difference_in_changes_between_members_as_percent_of_their_mean_size": 11.8}, "rev-vdW-DF2 against r²SCAN+rVV10": {"on_each_member's_sign": {"agree": 2, "disagree": 0}, "on_each_pair's_order": {"agree": 1, "disagree": 0}, "mean_difference": 0.14, "mean_absolute_difference_as_percent_of_the_mean_size": 8.4, "mean_absolute_difference_in_changes_between_members_as_percent_of_their_mean_size": 0.0}, "ωB97M-V against r²SCAN+rVV10": {"on_each_member's_sign": {"agree": 2, "disagree": 0}, "on_each_pair's_order": {"agree": 1, "disagree": 0}, "mean_difference": 0.075, "mean_absolute_difference_as_percent_of_the_mean_size": 4.5, "mean_absolute_difference_in_changes_between_members_as_percent_of_their_mean_size": 8.8}, "RPBE against r²SCAN+rVV10": {"on_each_member's_sign": {"agree": 2, "disagree": 0}, "on_each_pair's_order": {"agree": 1, "disagree": 0}, "mean_difference": 0.82, "mean_absolute_difference_as_percent_of_the_mean_size": 49.1, "mean_absolute_difference_in_changes_between_members_as_percent_of_their_mean_size": 70.6}}}, {"quantity": "the energy for the atom to leave with its ligands, in eV", "methods_and_checks": ["A model of a step in thermal atomic layer etching. Materials and reagents are varied systematically, so this pair needn't be a known or workable etch. Each value is the energy of its equation's right side less the left, so a large positive one is a very unfavourable step. What isn't in square brackets is a gas. Each gas is the one written molecule, though some would condense or form dimers, as those of Al and Ga do strongly. Plane-wave PAW DFT, with no zero-point terms. Learned potentials proposed the structures, r²SCAN+rVV10 converged them, and any other method is a single point on those. RPBE has no dispersion term, so can put a state that dispersion binds, as it does a large adsorbed molecule, far too high. This sort of step hasn't been checked against measurements on surfaces. With two or more ligands on the atom, one search alone can miss a far lower form. "], "members": [{"member": "1", "note": "[Zn with 2 Cl and 1 N₂H₄, 2 H] → [vacancy, 2 H] + ZnCl₂(N₂H₄). With 2 Cl and 1 N₂H₄, 1 of the surface's own O has changed site. That state's energy includes this, on which the methods can differ much. With 2 Cl and 1 N₂H₄, a ligand is mainly bonded to a neighbouring Zn atom. By a learned potential, the surface with 2 Cl and 1 N₂H₄ on its Zn atom and 2 H on its O atoms is metastable by about 0.6 eV.", "r²SCAN+rVV10": 3.87, "HSE06-D3(BJ)": 3.86, "rev-vdW-DF2": 3.32, "RPBE": 1.69, "ωB97M-V": 3.82}, {"member": "2", "note": "[Zn with 2 Cl and 2 N₂H₄, 2 H] → [vacancy, 2 H] + ZnCl₂(N₂H₄)₂. With 2 Cl and 2 N₂H₄, the Zn atom has moved 7.0 Å from its site, and is already partly removed. By a learned potential, the surface with 2 Cl and 2 N₂H₄ on its Zn atom and 2 H on its O atoms is metastable by about 0.4 eV. Its own record lists a doubt.", "r²SCAN+rVV10": 4.3, "HSE06-D3(BJ)": 4.27, "rev-vdW-DF2": 3.76, "RPBE": 1.93, "ωB97M-V": 4.25}], "agreement": {"margin": 0.03, "all methods but RPBE": {"on_each_member's_sign": {"agree": 2, "disagree": 0}, "on_each_pair's_order": {"agree": 1, "disagree": 0}}, "all methods": {"on_each_member's_sign": {"agree": 2, "disagree": 0}, "on_each_pair's_order": {"agree": 1, "disagree": 0}}, "HSE06-D3(BJ) against r²SCAN+rVV10": {"on_each_member's_sign": {"agree": 2, "disagree": 0}, "on_each_pair's_order": {"agree": 1, "disagree": 0}, "mean_difference": -0.02, "mean_absolute_difference_as_percent_of_the_mean_size": 0.5, "mean_absolute_difference_in_changes_between_members_as_percent_of_their_mean_size": 4.7}, "rev-vdW-DF2 against r²SCAN+rVV10": {"on_each_member's_sign": {"agree": 2, "disagree": 0}, "on_each_pair's_order": {"agree": 1, "disagree": 0}, "mean_difference": -0.545, "mean_absolute_difference_as_percent_of_the_mean_size": 13.3, "mean_absolute_difference_in_changes_between_members_as_percent_of_their_mean_size": 2.3}, "ωB97M-V against r²SCAN+rVV10": {"on_each_member's_sign": {"agree": 2, "disagree": 0}, "on_each_pair's_order": {"agree": 1, "disagree": 0}, "mean_difference": -0.05, "mean_absolute_difference_as_percent_of_the_mean_size": 1.2, "mean_absolute_difference_in_changes_between_members_as_percent_of_their_mean_size": 0.0}, "RPBE against r²SCAN+rVV10": {"on_each_member's_sign": {"agree": 2, "disagree": 0}, "on_each_pair's_order": {"agree": 1, "disagree": 0}, "mean_difference": -2.28, "mean_absolute_difference_as_percent_of_the_mean_size": 55.7, "mean_absolute_difference_in_changes_between_members_as_percent_of_their_mean_size": 44.2}}}, {"quantity": "the energy of the whole removal from this site, in eV", "methods_and_checks": ["A model of a step in thermal atomic layer etching. Materials and reagents are varied systematically, so this pair needn't be a known or workable etch. Each value is the energy of its equation's right side less the left, so a large positive one is a very unfavourable step. What isn't in square brackets is a gas. Each gas is the one written molecule, though some would condense or form dimers, as those of Al and Ga do strongly. Plane-wave PAW DFT, with no zero-point terms. Learned potentials proposed the structures, r²SCAN+rVV10 converged them, and any other method is a single point on those. RPBE has no dispersion term, so can put a state that dispersion binds, as it does a large adsorbed molecule, far too high. This sort of step hasn't been checked against measurements on surfaces. With two or more ligands on the atom, one search alone can miss a far lower form. "], "members": [{"member": "1", "note": "[surface] + 2 HCl + N₂H₄ → [vacancy, 2 H] + ZnCl₂(N₂H₄).", "r²SCAN+rVV10": -2.2, "HSE06-D3(BJ)": -2.19, "rev-vdW-DF2": -2.15, "RPBE": -2.27, "ωB97M-V": -2.24}, {"member": "2", "note": "[surface] + 2 HCl + 2 N₂H₄ → [vacancy, 2 H] + ZnCl₂(N₂H₄)₂. Its own record lists a doubt.", "r²SCAN+rVV10": -3.28, "HSE06-D3(BJ)": -3.17, "rev-vdW-DF2": -3.07, "RPBE": -2.84, "ωB97M-V": -3.25}], "agreement": {"margin": 0.03, "all methods but RPBE": {"on_each_member's_sign": {"agree": 2, "disagree": 0}, "on_each_pair's_order": {"agree": 1, "disagree": 0}}, "all methods": {"on_each_member's_sign": {"agree": 2, "disagree": 0}, "on_each_pair's_order": {"agree": 1, "disagree": 0}}, "HSE06-D3(BJ) against r²SCAN+rVV10": {"on_each_member's_sign": {"agree": 2, "disagree": 0}, "on_each_pair's_order": {"agree": 1, "disagree": 0}, "mean_difference": 0.06, "mean_absolute_difference_as_percent_of_the_mean_size": 2.2, "mean_absolute_difference_in_changes_between_members_as_percent_of_their_mean_size": 9.3}, "rev-vdW-DF2 against r²SCAN+rVV10": {"on_each_member's_sign": {"agree": 2, "disagree": 0}, "on_each_pair's_order": {"agree": 1, "disagree": 0}, "mean_difference": 0.13, "mean_absolute_difference_as_percent_of_the_mean_size": 4.7, "mean_absolute_difference_in_changes_between_members_as_percent_of_their_mean_size": 14.8}, "ωB97M-V against r²SCAN+rVV10": {"on_each_member's_sign": {"agree": 2, "disagree": 0}, "on_each_pair's_order": {"agree": 1, "disagree": 0}, "mean_difference": -0.005, "mean_absolute_difference_as_percent_of_the_mean_size": 1.3, "mean_absolute_difference_in_changes_between_members_as_percent_of_their_mean_size": 6.5}, "RPBE against r²SCAN+rVV10": {"on_each_member's_sign": {"agree": 2, "disagree": 0}, "on_each_pair's_order": {"agree": 1, "disagree": 0}, "mean_difference": 0.185, "mean_absolute_difference_as_percent_of_the_mean_size": 9.3, "mean_absolute_difference_in_changes_between_members_as_percent_of_their_mean_size": 47.2}}}, {"quantity": "the energy of the whole removal from the bulk crystal, in eV", "methods_and_checks": ["A model of a step in thermal atomic layer etching. Materials and reagents are varied systematically, so this pair needn't be a known or workable etch. Each value is the energy of its equation's right side less the left, so a large positive one is a very unfavourable step. What isn't in square brackets is a gas. Each gas is the one written molecule, though some would condense or form dimers, as those of Al and Ga do strongly. Plane-wave PAW DFT, with no zero-point terms. Learned potentials proposed the structures, r²SCAN+rVV10 converged them, and any other method is a single point on those. RPBE has no dispersion term, so can put a state that dispersion binds, as it does a large adsorbed molecule, far too high. This sort of step hasn't been checked against measurements on surfaces. With two or more ligands on the atom, one search alone can miss a far lower form. "], "members": [{"member": "1", "note": "[Zn's share of the crystal] + 2 HCl + N₂H₄ → ZnCl₂(N₂H₄) + H₂O.", "r²SCAN+rVV10": -0.96, "HSE06-D3(BJ)": -1.03, "rev-vdW-DF2": -1.05, "RPBE": -1.51, "ωB97M-V": -0.98}, {"member": "2", "note": "[Zn's share of the crystal] + 2 HCl + 2 N₂H₄ → ZnCl₂(N₂H₄)₂ + H₂O. Its own record lists a doubt.", "r²SCAN+rVV10": -2.03, "HSE06-D3(BJ)": -2.01, "rev-vdW-DF2": -1.97, "RPBE": -2.08, "ωB97M-V": -1.99}], "agreement": {"margin": 0.03, "all methods but RPBE": {"on_each_member's_sign": {"agree": 2, "disagree": 0}, "on_each_pair's_order": {"agree": 1, "disagree": 0}}, "all methods": {"on_each_member's_sign": {"agree": 2, "disagree": 0}, "on_each_pair's_order": {"agree": 1, "disagree": 0}}, "HSE06-D3(BJ) against r²SCAN+rVV10": {"on_each_member's_sign": {"agree": 2, "disagree": 0}, "on_each_pair's_order": {"agree": 1, "disagree": 0}, "mean_difference": -0.025, "mean_absolute_difference_as_percent_of_the_mean_size": 3.0, "mean_absolute_difference_in_changes_between_members_as_percent_of_their_mean_size": 8.4}, "rev-vdW-DF2 against r²SCAN+rVV10": {"on_each_member's_sign": {"agree": 2, "disagree": 0}, "on_each_pair's_order": {"agree": 1, "disagree": 0}, "mean_difference": -0.015, "mean_absolute_difference_as_percent_of_the_mean_size": 5.0, "mean_absolute_difference_in_changes_between_members_as_percent_of_their_mean_size": 14.0}, "ωB97M-V against r²SCAN+rVV10": {"on_each_member's_sign": {"agree": 2, "disagree": 0}, "on_each_pair's_order": {"agree": 1, "disagree": 0}, "mean_difference": 0.01, "mean_absolute_difference_as_percent_of_the_mean_size": 2.0, "mean_absolute_difference_in_changes_between_members_as_percent_of_their_mean_size": 5.6}, "RPBE against r²SCAN+rVV10": {"on_each_member's_sign": {"agree": 2, "disagree": 0}, "on_each_pair's_order": {"agree": 1, "disagree": 0}, "mean_difference": -0.3, "mean_absolute_difference_as_percent_of_the_mean_size": 20.1, "mean_absolute_difference_in_changes_between_members_as_percent_of_their_mean_size": 46.7}}}]}